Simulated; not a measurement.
{"formula": "BaSr4", "space_group": "C2/m", "property": "Bader charges", "method": {"name": "r²SCAN, with Bader's analysis of the density", "program": "our DFT code", "known_error": "In our tests on over 100 crystals, our DFT code's and VASP's mean charges of an element differed by 0.01 e in the median, and by about 0.3 e at most, in perchlorates, where our DFT code's match a calculation with all the electrons."}, "notes": ["Sites are numbered by element in the order of the structure's list, and are given only where an element's atoms differ by 0.05 e or more.", "A Bader charge is not an oxidation state: in a salt it's usually smaller, and in an alloy it also counts how the atoms share the space.", "Our own script averages the atoms' charges, and gives any maximum of the density on a bond between two like atoms of a non-metal or metalloid to those atoms."], "caution": "Some of these results are doubtful; see the notes after them.", "structure": {"cell": {"a": 11.922, "b": 6.93, "c": 8.066, "beta": 119.09}, "sites": [["Ba", "2a", 0, 0, 0], ["Sr", "4i", 0.2015, 0, 0.6038], ["Sr", "4i", 0.4017, 0, 0.2057]], "relaxed_in": "r²SCAN", "starting_structure": "a guess, made by putting other elements into another crystal's structure, and relaxing or resizing it with learned potentials"}, "values": {"mean_charges_e": null}, "ground_state": {"method": "r²SCAN", "program": "our DFT code", "energy_above_hull_meV_per_atom": 0, "magnetic_order": "none", "kind_of_order_is_decided_in_this_method": false}, "notes_on_the_results": {"notes": ["A run for this analysis departs from the ground state's: the energy differs by over 25 meV per atom. So one of the two isn't converged, or they are in different states. For that reason its figures, which follow, don't count as the crystal's values.", "Bader charges, in e, as each element's mean: Ba +0.41 and Sr −0.10.", "Where an element's atoms differ, their charges by site are: Sr1 +0.04 and Sr2 −0.24.", "The atoms' regions have mean volumes, in Å³, of: Ba 52.4 and Sr 59.7.", "The remaining notes are on the crystal's structure and ground state.", "The crystal's structure is within 0.1 Å of space group R-3m.", "No moments are counted, by the atomic spheres and the net moment, but the run that gives the ground state's energy is spin-polarised, which the real crystal may not be. Its spin density's absolute value adds up to 0.50 μB per atom. Other results here may be for a state without spin. A rougher run with a net moment of 1 μB held in the primitive cell lay 10.8 meV per atom lower, so a state with moments probably lies lower."]}, "run_times": {"this_property": ["Our DFT code, r²SCAN single point with Bader charges (5 atoms, 294 k-points, spin-polarised): 65 s on 16 vCPUs (Intel Xeon)."]}}